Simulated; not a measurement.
{"property": "cleavage", "host": "MoS2", "host_structure": "2H", "plane": "(1 0 -1 0)", "series": ["The cleavage of 2H-MoS2", "The cleavage of 2H crystals on (1 0 -1 0)"], "definition": "The work of separation is the energy to part the crystal at a cut, per unit area, and so is the sum of the two new faces' energies. The rigid one moves the two sides apart with no atom relaxed, and the traction is its slope with the opening. The rigid values are those of the cut that is given, which of those that were tried is the weakest rigidly, without spin. The relaxed ones are those of the slab's own cut, which relaxes lower, and to which any reconstruction, or start that names no cut, belongs. The lowest work also counts any wider cell that was searched. Griffith's toughness is the stress intensity at which a sharp mode-I crack on this plane releases the lowest work, by anisotropic elasticity in plane strain. It is given as a range over the directions of the crack's front. It leaves out lattice trapping and plastic flow, so a ductile metal's real toughness is far higher. The z axis is the plane's normal, so a slab's upper face is (1 0 -1 0).", "method": "r²SCAN+rVV10 in VASP 6.6.1 (a patched build), on 36 atoms that are 16.5 Å thick, in a cell of 3.17 × 12.43 Å, with about 12.5 Å of vacuum once they're apart. The learned potential PET-MAD ranked 21 cuts of the plane's own cell, and searched the lowest for other forms, in 140 relaxations from shakes and bursts of heat. It searched 3 doubled cells likewise, for reconstructions and stepped cuts, in 2798 more. r²SCAN+rVV10 then relaxed the starts that are listed, and every value and structure here is DFT's. No atom was added or removed, and a reconstruction of a longer period would be missed. Proposed forms in which a layer peels off were left out, since in a metastable crystal they begin another phase. So were clean faces on which the search's heat or hard shakes had put an atom on another element's site, or sunk one metal below another, which takes diffusion. The slab's middle, with 12 of its atoms, was held as in the crystal. The rest was relaxed on 12 k-points, and the energy is on 36 k-points, with Gaussian smearing of 0.1 eV and, where its faces differ, a dipole correction. A relaxation had that only if the slab has a gap and its two vacuum levels differ by over 1 eV. The closed cell has the same points in the plane, and its cut was opened by lengthening its third vector, with fewer points along that as it opens. All values are from plane waves to 600 eV and the PAW datasets Mo_sv_GW and S_h. Stresses were corrected for the basis's Pulay stress. Moments, parallel on each face, were tried on the atoms that lose bonds, in the rigid cut and in any low slab with a gap under 0.6 eV. A magnetic state is given if it's over 4 meV lower, so where moments are just setting in, a traction can be too high by a few per cent of the peak. rev-vdW-DF2 and optB88-vdW repeated the key energies, and the traction at r²SCAN+rVV10's peak, as single points on its structures, strained to their own lattices. The other functionals had the starting moments of r²SCAN+rVV10's magnetic states, and tried no others. Bader's charges are from critic2. Neighbours are listed out to 2.93 Å, or to 1.22 times the nearest one's distance if that is more, and gaps are those on the k-mesh. There is no spin–orbit coupling, zero-point motion or temperature.", "known_errors": "On the cases calculated so far, the main method missed its check against published measurements, most of them taken from abstracts or at second hand: Griffith's toughness was off by 31% (0.18 MPa√m) at the median of 37 measured planes of brittle crystals, and too low in 25, and the order was right in 92% of the pairs whose measurements differ by over 30%. The plane of lowest toughness was one that is seen to cleave most readily in 36 of 47 crystals. In a sample of planes, a finer k-mesh or a thicker slab moved the work by under 1%, but by 3% where a face reconstructs deeply. Single points in a second code, our DFT code, on the same structures gave most works within 2%, and all within about 4%. With dispersion a slab still attracts its images: twice the vacuum raised such functionals' works by up to 0.013 J/m², which is 3% of a layered crystal's. A harder search of the wider cells was then added wherever a wider form competes, except in metallic elements, but such a plane may have a still lower one. The traction is that of the cut of the lowest rigid work, and on the learned potential another cut's peak is over 10% lower in 4% of planes. ", "doubts": ["Some of these results are doubtful; see the notes after them."], "rigid_work_of_separation_J_per_m2": {"r2SCAN+rVV10": 4.25, "rev-vdW-DF2": 4.07, "optB88-vdW": 3.95}, "relaxed_work_of_separation_J_per_m2": {"r2SCAN+rVV10": 3.21, "rev-vdW-DF2": 3.22, "optB88-vdW": 3.07}, "relaxed_work_of_separation_in_a_wider_cell_J_per_m2": {"r2SCAN+rVV10": 2.9, "rev-vdW-DF2": 2.87, "optB88-vdW": null}, "agreement_on_the_lowest_work": "The methods span 0.03 J/m², or 1% of their mean size.", "peak_traction_GPa": {"r2SCAN+rVV10": 27.4, "rev-vdW-DF2": 26.8, "optB88-vdW": 25.4}, "agreement_on_the_traction": "The methods span 2 GPa, or 8% of their mean size.", "opening_at_the_peak_r2SCAN+rVV10_ang": 0.6, "Griffith_toughness_r2SCAN+rVV10_MPa_sqrt_m": [0.55, 0.79], "stiffness_along_the_normal_r2SCAN+rVV10_GPa": 231, "cut": {"bonds_broken_in_the_cell": "4 Mo–S of 2.40 Å", "outermost_atoms": "1 Mo + 2 S on both faces", "gap_between_its_atomic_planes_ang": 1.83, "bonds_broken_per_nm2": 10.1, "rigid_work_per_broken_bond_r2SCAN+rVV10_eV": 2.61}, "perfect_crystal_r2SCAN+rVV10": {"space_group": "P6_3/mmc (194)", "conventional_cell_to_which_the_indices_refer": {"a_ang": 3.174, "c_ang": 12.426, "gamma": 120.0}, "gap_eV": 1.02, "atoms": [{"element": "Mo", "neighbours_ang": "6 S at 2.404", "bader_charge_e": 1.29}, {"element": "S", "neighbours_ang": "3 Mo at 2.404", "bader_charge_e": -0.65}]}, "rigid_opening_r2SCAN+rVV10": {"columns": ["opening_ang", "energy_J_per_m2", "traction_GPa", "gap_eV", "largest_moment_muB"], "rows": ["0 | 0.0 | 0.0 | 1.02 | –", "0.15 | 0.119 | 14.6 | 0.94 | –", "0.3 | 0.406 | 22.9 | 0.83 | –", "0.45 | 0.781 | 26.6 | 0.74 | –", "0.6 | 1.189 | 27.4 | 0.67 | –", "0.8 | 1.724 | 25.7 | 0.56 | –", "1.05 | 2.316 | 21.5 | 0.45 | –", "1.4 | 2.954 | 15.1 | 0.19 | –", "1.9 | 3.52 | 8.14 | 0.0 | –", "2.6 | 3.898 | 3.33 | 0.04 | –", "3.6 | 4.096 | 1.11 | 0.02 | –", "apart | 4.246 | – | 0.0 | 0.47"]}, "starts_on_the_coarser_mesh_r2SCAN+rVV10": [{"start": "the rigid cut", "cut": {"bonds_broken_in_the_cell": "6 Mo–S of 2.40 Å", "outermost_atoms": "1 S on both faces", "shape": "the sides interlock by 0.92 Å"}, "work_J_per_m2": 3.52}, {"start": "the rigid cut", "work_J_per_m2": 3.51}, {"start": "the rigid cut", "cut": {"bonds_broken_in_the_cell": "10 Mo–S of 2.40 Å", "outermost_atoms": "1 Mo + 1 S on both faces", "shape": "the sides interlock by 0.92 Å"}, "work_J_per_m2": 4.22}, {"start": "the rigid cut", "cut": {"bonds_broken_in_the_cell": "4 Mo–S of 2.40 Å", "outermost_atoms": "1 Mo + 2 S on both faces", "gap_between_its_atomic_planes_ang": 1.83}, "work_J_per_m2": 4.13}, {"start": "the potential's lowest", "cut": {"bonds_broken_in_the_cell": "6 Mo–S of 2.40 Å", "outermost_atoms": "1 S on both faces", "shape": "the sides interlock by 0.92 Å"}, "work_J_per_m2": 3.22}, {"start": "the potential's lowest", "work_J_per_m2": 3.29}, {"start": "the potential's lowest", "cut": {"bonds_broken_in_the_cell": "10 Mo–S of 2.40 Å", "outermost_atoms": "1 Mo + 1 S on both faces", "shape": "the sides interlock by 0.92 Å"}, "work_J_per_m2": 3.82}, {"start": "a trial of moments", "cut": {"bonds_broken_in_the_cell": "6 Mo–S of 2.40 Å", "outermost_atoms": "1 S on both faces", "shape": "the sides interlock by 0.92 Å"}, "work_J_per_m2": 3.48}, {"start": "a trial of moments", "cut": {"bonds_broken_in_the_cell": "4 Mo–S of 2.40 Å", "outermost_atoms": "1 Mo + 2 S on both faces", "gap_between_its_atomic_planes_ang": 1.83}, "work_J_per_m2": 4.1}, {"start": "a trial of moments", "work_J_per_m2": 3.21, "ended": "as the one given"}, {"start": "a shake of the best", "work_J_per_m2": 3.21}, {"start": "the potential's lowest", "cells": 2, "work_J_per_m2": 2.9}, {"start": "a trial of moments", "cells": 2, "work_J_per_m2": 2.9, "ended": "as the one given"}, {"start": "the potential's lowest", "cells": 2, "cut": "another, which is stepped", "work_J_per_m2": 3.09}, {"start": "a trial of moments", "cells": 2, "cut": "another, which is stepped", "work_J_per_m2": 3.08}, {"start": "a shake of the best", "cells": 2, "work_J_per_m2": 2.9}], "relaxed_slab_r2SCAN+rVV10": {"its_own_cut": {"bonds_broken_in_the_cell": "6 Mo–S of 2.40 Å", "outermost_atoms": "1 S on both faces", "shape": "the sides interlock by 1.83 Å"}, "slab_gap_eV": 0.0, "work_function_eV": 5.73, "moment_muB_per_cell": 2.76, "outermost_atoms_of_either_face": [{"element": "S", "depth_ang": 0.0, "moved_outwards_ang": -0.02, "moved_sideways_ang": 2.22, "neighbours_ang": "2 Mo at 2.377", "bader_charge_e": -0.6, "moment_muB": 0.0}, {"element": "S", "depth_ang": 1.23, "moved_outwards_ang": 0.59, "moved_sideways_ang": 1.56, "neighbours_ang": "2 Mo at 2.297", "bader_charge_e": -0.69, "moment_muB": 0.0}, {"element": "Mo", "depth_ang": 1.77, "moved_outwards_ang": 0.05, "moved_sideways_ang": 0.0, "neighbours_ang": "2 S at 2.377, 4 S at 2.421", "bader_charge_e": 1.48, "moment_muB": 0.04}], "structure": {"cell_ang": [[3.174, 0.0, 0.0], [0.0, 12.426, 0.0], [0.0, 0.0, 30.8]], "atoms_ang": ["Mo 1.588 -9.321 9.151", "S -1.586 -3.108 6.265", "S 1.588 -4.674 8.977", "Mo 0.001 -3.108 8.035", "S 1.588 -7.729 10.788", "S 0.001 -9.321 7.491", "Mo 3.175 -9.321 11.758", "S 1.588 -1.541 8.977", "S 3.175 -4.661 11.744", "Mo 1.588 -3.108 10.834", "S 3.175 -7.765 13.580", "S 1.588 -10.913 10.788", "Mo 4.762 -9.321 14.497", "S 3.175 -1.554 11.744", "S 4.762 -4.663 14.497", "Mo 3.175 -3.108 13.580", "S 4.762 -7.765 16.329", "S 3.175 -10.876 13.580", "Mo 6.349 -9.321 17.245", "S 4.762 -1.552 14.497", "S 6.349 -4.663 17.245", "Mo 4.762 -3.108 16.329", "S 6.349 -7.767 19.081", "S 4.762 -10.876 16.329", "Mo 7.936 -9.321 19.992", "S 6.349 -1.552 17.245", "S 7.936 -4.700 20.038", "Mo 6.349 -3.108 19.068", "S 7.936 -7.754 21.848", "S 6.349 -10.874 19.081", "Mo 9.523 -9.321 22.790", "S 7.936 -1.516 20.038", "S 9.523 -3.108 23.335", "Mo 7.936 -3.108 21.674", "S 11.110 -9.321 24.560", "S 7.936 -10.887 21.848"]}}, "slab_in_the_wider_cell_r2SCAN+rVV10": {"cell": "6.35 × 12.82 Å at 76°", "sort": "a reconstruction of the same cut", "slab_gap_eV": 0.0, "work_function_eV": 5.99, "moment_muB_per_cell": 0.63, "outermost_atoms_of_the_upper_face": [{"element": "S", "depth_ang": 0.0, "neighbours_ang": "2 Mo at 2.335", "bader_charge_e": -0.6, "moment_muB": 0.0}, {"element": "S", "depth_ang": 0.21, "neighbours_ang": "2 Mo at 2.410", "bader_charge_e": -0.6, "moment_muB": 0.0}, {"element": "S", "depth_ang": 1.62, "neighbours_ang": "2 Mo at 2.292", "bader_charge_e": -0.69, "moment_muB": -0.01}, {"element": "S", "depth_ang": 1.63, "neighbours_ang": "2 Mo at 2.295", "bader_charge_e": -0.69, "moment_muB": -0.01}, {"element": "Mo", "depth_ang": 1.86, "neighbours_ang": "1 S at 2.335, 2 S at 2.367, 1 S at 2.410, 2 S at 2.474, 1 Mo at 2.833", "bader_charge_e": 1.43, "moment_muB": 0.0}], "outermost_atoms_of_the_lower_face": [{"element": "S", "depth_ang": 0.0, "neighbours_ang": "2 Mo at 2.335", "bader_charge_e": -0.6, "moment_muB": 0.0}, {"element": "S", "depth_ang": 0.21, "neighbours_ang": "2 Mo at 2.410", "bader_charge_e": -0.6, "moment_muB": 0.0}, {"element": "S", "depth_ang": 1.62, "neighbours_ang": "2 Mo at 2.293", "bader_charge_e": -0.69, "moment_muB": -0.01}, {"element": "S", "depth_ang": 1.63, "neighbours_ang": "2 Mo at 2.295", "bader_charge_e": -0.69, "moment_muB": -0.01}, {"element": "Mo", "depth_ang": 1.86, "neighbours_ang": "1 S at 2.335, 2 S at 2.367, 1 S at 2.410, 2 S at 2.474, 1 Mo at 2.833", "bader_charge_e": 1.43, "moment_muB": 0.0}], "structure": {"cell_ang": [[6.348, 0.0, 0.0], [3.174, 12.426, 0.0], [0.0, 0.0, 30.8]], "atoms_ang": ["Mo 1.598 -9.312 9.162", "S -1.589 -3.120 6.180", "S 1.586 -4.610 8.927", "Mo -0.172 -3.114 8.036", "S 1.552 -7.721 10.813", "S 0.003 -10.259 7.812", "Mo 3.175 -9.302 11.754", "S 1.586 -1.615 8.921", "S 3.169 -4.656 11.743", "Mo 1.586 -3.109 10.829", "S 3.174 -7.764 13.580", "S 1.626 -10.911 10.809", "Mo 4.761 -9.319 14.497", "S 3.169 -1.560 11.739", "S 4.761 -4.662 14.497", "Mo 3.174 -3.106 13.580", "S 4.761 -7.764 16.329", "S 3.174 -10.875 13.580", "Mo 6.348 -9.319 17.245", "S 4.761 -1.551 14.497", "S 6.348 -4.662 17.245", "Mo 4.761 -3.106 16.329", "S 6.353 -7.773 19.087", "S 4.761 -10.875 16.329", "Mo 7.936 -9.322 19.996", "S 6.348 -1.551 17.245", "S 7.974 -4.702 20.018", "Mo 6.348 -3.123 19.074", "S 7.936 -7.828 21.904", "S 6.354 -10.869 19.083", "Mo 9.694 -9.327 22.789", "S 7.900 -1.513 20.012", "S 9.520 -2.146 23.027", "Mo 7.944 -3.103 21.664", "S 11.111 -9.332 24.646", "S 7.936 -10.823 21.899", "Mo 4.752 -9.317 9.162", "S 1.585 -3.118 6.387", "S 4.759 -4.740 9.012", "Mo 3.343 -3.114 8.037", "S 4.797 -7.727 10.814", "S 3.177 -8.359 7.800", "Mo 6.349 -9.336 11.752", "S 4.759 -1.485 9.007", "S 6.352 -4.655 11.743", "Mo 4.761 -3.109 10.829", "S 6.348 -7.764 13.580", "S 4.723 -10.916 10.808", "Mo 7.935 -9.319 14.497", "S 6.352 -1.561 11.740", "S 7.935 -4.662 14.497", "Mo 6.348 -3.106 13.580", "S 7.935 -7.764 16.329", "S 6.348 -10.875 13.580", "Mo 9.522 -9.319 17.245", "S 7.935 -1.551 14.497", "S 9.522 -4.662 17.245", "Mo 7.935 -3.106 16.329", "S 9.518 -7.774 19.086", "S 7.935 -10.875 16.329", "Mo 11.110 -9.322 19.997", "S 9.522 -1.551 17.245", "S 11.071 -4.697 20.017", "Mo 9.522 -3.089 19.071", "S 11.112 -7.698 21.819", "S 9.518 -10.868 19.083", "Mo 12.527 -9.327 22.790", "S 11.145 -1.508 20.014", "S 12.694 -4.045 23.014", "Mo 11.098 -3.099 21.664", "S 14.285 -9.330 24.439", "S 11.111 -10.952 21.814"]}}, "notes_on_the_results": {"doubts": ["From either of two starts, a single point for rev-vdW-DF2's value kept under half the moments of the state that it repeats, so it may be another magnetic state's.", "From either of two starts, a single point for optB88-vdW's value kept under half the moments of the state that it repeats, so it may be another magnetic state's.", "optB88-vdW gave no result in the wider cell. Its run crashed, or ran out of time or memory."]}, "run_times": ["r²SCAN+rVV10 relaxation of the crystal, in VASP (6 atoms): 670 s on 16 vCPUs (Intel Xeon).", "a search of cuts and their faces on the learned potential PET-MAD (36 atoms): 394 s on 16 vCPUs (AMD EPYC).", "r²SCAN+rVV10 relaxation of a slab, in VASP, 16 runs (36 to 72 atoms): 968 to 23,743 s each on 32 vCPUs (AMD EPYC, Intel Xeon).", "r²SCAN+rVV10 trial of moments, in VASP, 9 runs (36 to 72 atoms): 1,567 to 10,176 s each on 32 vCPUs (AMD EPYC).", "r²SCAN+rVV10 relaxation of a slab, from a shake, in VASP, 2 runs (36 to 72 atoms): 3,534 to 13,926 s each on 32 vCPUs (AMD EPYC).", "r²SCAN+rVV10 single point of a slab, in VASP, 9 runs (36 to 72 atoms): 672 to 28,863 s each on 32 vCPUs (AMD EPYC, Intel Xeon).", "r²SCAN+rVV10 single point of the closed cell, in VASP (36 atoms): 1,086 s on 32 vCPUs (Intel Xeon).", "r²SCAN+rVV10 single point of a partly opened cut, in VASP, 10 runs (36 atoms): 771 to 15,854 s each on 32 vCPUs (AMD EPYC, Intel Xeon).", "rev-vdW-DF2 relaxation of the crystal, in VASP (6 atoms): 238 s on 16 vCPUs (AMD EPYC).", "rev-vdW-DF2 single point of the closed cell, in VASP (36 atoms): 460 s on 32 vCPUs (AMD EPYC).", "rev-vdW-DF2 single point of a slab, in VASP, 8 runs (36 to 72 atoms): 1,217 to 28,814 s each on 32 vCPUs (AMD EPYC, Intel Xeon).", "rev-vdW-DF2 single point of a partly opened cut, in VASP (36 atoms): 624 s on 32 vCPUs (AMD EPYC).", "optB88-vdW relaxation of the crystal, in VASP (6 atoms): 146 s on 16 vCPUs (Intel Xeon).", "optB88-vdW single point of the closed cell, in VASP (36 atoms): 500 s on 32 vCPUs (AMD EPYC).", "optB88-vdW single point of a slab, in VASP, 4 runs (36 atoms): 1,481 to 11,585 s each on 32 vCPUs (AMD EPYC, Intel Xeon).", "optB88-vdW single point of a partly opened cut, in VASP (36 atoms): 752 s on 32 vCPUs (Intel Xeon).", "a search of faces in a wider cell on the learned potential PET-MAD, 6 runs (72 atoms): 1,135 to 4,326 s each on 16 vCPUs (AMD EPYC, Intel Xeon).", "a single point, in VASP, with no result as it passed its time limit, 2 runs: 36,004 s each on 32 vCPUs (AMD EPYC).", "r²SCAN+rVV10 phonons and stiffness of the unstrained crystal, in VASP (24 atoms): 1,670 s on 32 vCPUs (AMD EPYC)."]}